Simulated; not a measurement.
{"reaction": "Ni(PF3)3 + HCl → NiHCl(PF3)3", "what": "Oxidative addition in the gas: the metal inserts into the Cl–H bond of HCl.", "about": "One reaction of two uncharged molecules in the gas. The first is a precursor for atomic layer or chemical vapour deposition, a fragment of one or the product of its earlier exchanges, and the other a co-reactant, etchant, by-product or radical that it may meet. Such reactions run where doses overlap, and are only analogues of those on a surface. The reaction was listed by rule, so the same pair may react faster in another way, and its molecules may never have been made. Each is taken as a monomer, though some, such as BH3 and many of Al's, dimerise. Formulas show which atoms are joined, and no multiple bonds.", "method": {"program": "PySCF 2.15.1, in Gaussian basis sets with density fitting. Elements beyond Kr have scalar-relativistic core potentials, and lighter ones no relativity.", "search": "The learned potential OrbMol-v2 searched each molecule's shapes, conformers and spins. It sought the path from random guesses with the bonds half made, and by drawing the free molecules together, and followed each saddle down on both sides. Isomers of one complex are taken to interconvert freely.", "structures": "The lowest few forms of each molecule and the lowest path's saddles were relaxed in ωB97X-D3(BJ), in def2-TZVP with def2-SVP on C and H. So were that path's intermediates, and the reactants' complex and the deepest one where the potential binds them by over 34 kJ/mol, in one whole spin. That functional also gave the harmonic vibrations (by finite differences), the dipoles, the Mayer bond orders and the Hirshfeld charges, whose free atoms are spherical, spin-restricted Hartree–Fock ones.", "energies": "Single points on those structures in def2-TZVPD, with no counterpoise correction. ωB97M-V is the main method, and each molecule has the spin that is lowest in it. Open shells are unrestricted, and so is a singlet saddle, pair's complex or molecule with a partly filled d shell, where ωB97X-D3(BJ) finds that lower. Those states were tested for stability only in that functional, from which the others start. The d⁰ molecules of Cr, Ru and Os were tested too, unless a doubt says otherwise, but are taken as open shells only where all four functionals prefer that by 8 kJ/mol or more, since exact exchange favours it. Other singlet molecules are restricted and untested. r²SCAN has no exact exchange, and usually puts barriers too low. Spin–orbit coupling is left out, but for the levels of free O, OH and halogen atoms, which are from separate first-order PBE0 runs in our DFT code.", "thermal_terms": "Ideal gases at 1 bar, of rigid rotors with unscaled harmonic vibrations, each in one conformer. The entropy of modes under about 100 cm⁻¹ is damped by Grimme's formula. All the methods share these terms.", "rates": "Transition-state theory from the free reactants over each saddle, with Eckart's tunnelling. That is in series with their meeting, as hard spheres 5 Å across, and with the products' parting, by detailed balance with such a meeting (or for a single product, with its falling apart at kT/h). They're forward rates, in the limit of high pressure, with any complex in a steady state. An error of 10 kJ/mol changes one eightfold at 300 °C. The shared entropies' error can be tenfold too, and isn't in the spread."}, "known_errors": ["Against measurements on small molecules, ωB97M-V missed three of our five marks. Its reaction enthalpies are off by 7 kJ/mol on average (8%) in 27 cases with no transition metal, which passed, and by 20 (24%) in 14 with one, which missed. Its 16 rates of abstraction are off threefold on average, which passed. Its 12 other rates are off twentyfold, and their changes between like cases by 106%, which missed. The worst are its only two of transition metals: Ti(NMe2)4 with NH3 is ten million times too slow, for no known reason, and Fe(CO)4 with H2, which changes spin, 20,000 times too fast. Its 20 activation energies are off by 7 kJ/mol (42%), which missed. In that order CCSD(T), which lacks that Ti case, is off by 6%, 16%, elevenfold, eightfold and 21%. Four more cases have no calculated rate. Nearly all the rates are of silanes and germanes, and none is of Mo, W, Ru, Rh or Ir, nor of an exchange between centres, a silylation, an addition to an oxo or a transfer of O.", "In 47 random cases with a rate, most of them small, a separate search from other random starts gave one over ten times higher in 1 (2%), by 300,000 times, and over ten times lower in 2.", "DFT refines only the potential's lowest saddle for a stage, unless that fails. "], "molecules": {"Ni(PF3)3": {"spin": "singlet", "dipole_D": 0.12, "symmetry_number": 6}, "HCl": {"spin": "singlet", "reacting_bonds": ["Cl–H 1.28 Å, order 0.99"], "charges_e": ["Cl -0.13"], "dipole_D": 1.26, "symmetry_number": 1}, "NiHCl(PF3)3": {"spin": "singlet", "reacting_bonds": ["Ni–Cl 2.21 Å, order 0.79", "Ni–H 1.43 Å, order 0.80"], "charges_e": ["Ni -0.15"], "dipole_D": 3.03, "symmetry_number": 3}}, "the_parted_bond_in_the_product": "Cl–H 3.64 Å, order 0.04", "reaction_enthalpy_at_298_K_kJ_mol": {"ωB97M-V": -34.3, "PW6B95-D3(BJ)": -25.6, "PBE0-D3(BJ)": -34.0, "r²SCAN-D4": -53.7, "range": "28.1 kJ/mol, 76% of their mean size", "signs": "agree"}, "of_which_zero_point_kJ_mol": 8.1, "reaction_entropy_at_298_K_J_mol_K": -153.1, "ωB97M-V_reaction_free_energy_at_1_bar_kJ_mol": {"100 °C": 23.1, "200 °C": 38.9, "300 °C": 54.7, "400 °C": 70.4}, "paths": [{"whole_spin": "singlet", "tries": 128, "path": "The lowest found. A lower one may exist.", "stages": [{"saddle_between": "the reactants' complex and the product, by descents in DFT", "imaginary_mode_cm-1": "658i", "enthalpy_over_the_free_reactants_at_298_K_kJ_mol": {"ωB97M-V": 9.7, "PW6B95-D3(BJ)": 14.4, "PBE0-D3(BJ)": 1.1, "r²SCAN-D4": -23.4, "range": "37.8 kJ/mol, 311% of their mean size", "signs": "differ"}, "of_which_zero_point_kJ_mol": 2.2, "entropy_at_298_K_J_mol_K": -145.7, "parting": ["Cl–H 1.82 Å, order 0.24"], "forming": ["Ni–Cl 2.24 Å, order 0.72", "Ni–H 1.46 Å, order 0.58"], "charge_on_the_first_reactants_atoms_e": 0.16, "structure_Å": "Ni 0.00 0.00 0.00; F -2.15 0.32 2.32; P -1.46 -0.69 1.35; F -2.74 -1.36 0.77; F -1.07 -1.78 2.39; F -0.72 3.07 0.55; P 0.41 2.01 0.58; F 0.94 2.24 2.02; F 1.50 2.78 -0.22; F -0.92 1.48 -2.66; P -0.60 0.09 -2.02; F 0.36 -0.46 -3.11; F -1.90 -0.66 -2.44; Cl 2.00 -0.96 0.29; H 0.32 -1.40 -0.25"}], "lowest_complexes_found": [{"what": "the reactants' complex", "enthalpy_over_the_free_reactants_at_298_K_kJ_mol": {"ωB97M-V": -36.9, "PW6B95-D3(BJ)": -31.1, "PBE0-D3(BJ)": -37.2, "r²SCAN-D4": -49.6, "range": "18.5 kJ/mol, 48% of their mean size", "signs": "agree"}, "entropy_at_298_K_J_mol_K": -126.1, "parting": ["Cl–H 1.28 Å, order 0.95"], "forming": ["Ni–Cl 2.40 Å, order 0.35", "Ni–H 2.93 Å, order 0.00"], "charge_on_the_first_reactants_atoms_e": -0.21}]}], "rates": {"°C": [100, 200, 300, 400], "log10_rate_constant_cm3_per_molecule_and_s": {"ωB97M-V": [-15.3, -14.9, -14.6, -14.4], "PW6B95-D3(BJ)": [-16.0, -15.4, -15.1, -14.8], "PBE0-D3(BJ)": [-14.1, -14.0, -13.9, -13.8], "r²SCAN-D4": [-10.8, -11.3, -11.7, -11.9], "range": [5.2, 4.1, 3.4, 2.9]}, "ωB97M-V_log10_chance_per_collision": [-5.9, -5.6, -5.3, -5.1], "ωB97M-V_limited_at_300_°C_by": "a saddle", "ωB97M-V_tunnelling_factor_at_the_highest_saddle": [1.3, 1.2, 1.1, 1.1]}, "doubts": ["A single product has to lose its energy in collisions, so at a reactor's low pressure the rate can be far lower, or the product may fall apart in another way.", "Some of these results are doubtful; see the notes after them."], "notes_on_the_results": {"doubts": ["The product's values are for its lowest isomer, whose new ligands are 180° apart. The path may end in a higher isomer that has them side by side, and no way between the two was sought."]}, "run_times": ["search over shapes, conformers and spins, with the learned potential OrbMol-v2, 3 runs (2 to 15 atoms): 10 to 62 s each on 4 vCPUs (AMD EPYC).", "ωB97X-D3(BJ) relaxations and vibrations, and single points in four functionals, in PySCF, 2 runs (13 to 15 atoms): 1,761 to 6,770 s each on 32 vCPUs (AMD EPYC).", "ωB97X-D3(BJ) relaxations and vibrations, and single points in four functionals, in PySCF (2 atoms): 8 s on 4 vCPUs (AMD EPYC).", "search for a reaction's path, with the learned potential OrbMol-v2, 2 runs (15 atoms): 252 to 310 s each on 16 vCPUs (AMD EPYC, Intel Xeon).", "ωB97X-D3(BJ) saddle search and vibrations, and single points in four functionals, in PySCF, 2 runs (15 atoms): 1,779 to 5,814 s each on 32 vCPUs (AMD EPYC).", "ωB97X-D3(BJ) relaxation of a complex, its vibrations, and single points in four functionals, in PySCF, 2 runs (15 atoms): 2,809 to 4,047 s each on 32 vCPUs (AMD EPYC)."]}